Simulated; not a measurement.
{"formula": "YPt2Al3", "space_group": "P6/mmm", "property": "orbital make-up of the electronic states", "method": {"name": "r²SCAN, with Löwdin's projections of the states", "program": "our DFT code", "known_error": "In our tests on 61 crystals, our DFT code and VASP agreed within 0.05 eV on a centre and 1 point on a share nine times in ten, but another choice of orbitals often changes a share by 10 to 60% of itself, and typically moves a centre by 0.1 eV, or by 0.3 for an early metal's d and 0.7 for a metal's p."}, "notes": ["Our DFT code projects the states on free atoms' orbitals, made orthogonal by Löwdin's method, and our own script averages over energy, so counts and shares are approximate.", "A shell's centre is the mean energy of the middle 80% of its filled states, over all its element's atoms, and its marks are the means around their 10% and 90% points. Its count includes its share of the bonds, so a formally empty shell has one too.", "Energies are from the Fermi level, and states are counted down to −12 eV, or −17 for Y 4d and Al 3p. A shell may have gaps between its marks, so its centre is a mean and needn't be a level. Weight in a distant band can pull a mark far out, and the centre too.", "Densities of states are of both spins, and are converged to about 5%, except beside narrow peaks and in dips. Those at the Fermi level are averaged over about 0.1 eV, so beside a steep edge they take in its tail.", "The rest of the states lies in shells that aren't named, such as most elements' outer s, or in no orbital, as between the atoms. Most metals' empty p shells aren't projected on, so their neighbours' counts and shares take in part of that weight.", "The d shell of Y is wide enough to take in part of the neighbours' states, so its weight in the filled states and at the Fermi level can be too high.", "These states are calculated without spin–orbit coupling, which would split Pt 5d."], "values": {"filled_shells": {"Y 4d": {"electrons_per_atom": 2.0, "centre_eV": -2.84, "lower_mark_eV": -6.8, "upper_mark_eV": -0.4}, "Pt 5d": {"electrons_per_atom": 9.0, "centre_eV": -4.28, "lower_mark_eV": -6.1, "upper_mark_eV": -2.4}, "Al 3p": {"electrons_per_atom": 2.3, "centre_eV": -3.9, "lower_mark_eV": -7.8, "upper_mark_eV": -0.7}}, "states_at_the_fermi_level_per_eV_per_atom": 0.33, "mean_states_per_eV_per_atom_in_ranges_from_the_fermi_level": {"−1.5 to 0 eV": 0.42, "−0.3 to 0 eV": 0.3, "0 to 0.3 eV": 0.41, "0 to 1.5 eV": 0.36}, "shares_at_the_fermi_level_percent": {"Al 3p": 34, "Y 4d": 30, "Pt 5d": 15, "the rest": 21}, "states_at_the_fermi_level_per_eV_per_atom_of_its_element": {"Y 4d": 0.59, "Pt 5d": 0.15, "Al 3p": 0.22}}, "structure": {"cell": {"a": 9.329, "c": 4.201}, "sites": [["Y", "1a", 0, 0, 0], ["Y", "2d", "1/3", "2/3", 0.5], ["Pt", "6l", 0.1853, 0.3706, 0], ["Al", "3f", 0.5, 0, 0], ["Al", "6k", 0.3016, 0, 0.5]], "relaxed_in": "r²SCAN", "starting_structure": "a guess, made by putting other elements into another crystal's structure, and relaxing or resizing it with learned potentials"}, "ground_state": {"method": "r²SCAN", "program": "our DFT code", "energy_above_hull_meV_per_atom": 22, "magnetic_order": "none"}, "notes_on_the_results": {"notes": ["Within 1.5 eV of the Fermi level the density of states, per eV and atom and averaged over about 0.1 eV, is highest (0.52) at −1.45 eV. Within 1.5 eV of the Fermi level it is lowest (0.28) at −0.15 eV."]}, "run_times": {"this_property": ["Our DFT code, r²SCAN single point with density of states (18 atoms, 225 k-points, 1,024-point k-mesh for the density of states): 26 s on 16 vCPUs (Intel Xeon)."]}}